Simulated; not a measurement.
{"film": "amorphous In–Ga–Zn oxide (In:Ga:Zn = 2:2:1)", "defect": "an added N₂ molecule", "series": "N₂ molecules in amorphous In–Ga–Zn oxide (In:Ga:Zn = 2:2:1), from site to site", "method": "Plane-wave PAW DFT in our DFT code, at the one k-point (¼, ¼, ¼) and at the film's own fixed lattice. r²SCAN found the structures, with the middle of a smooth cutoff at 330 eV in the searches and then at 540 eV. HSE06, DD-PBE0 and HISS are single points at those structures, at 510 eV. DD-PBE0 has 1/ε∞ = 0.278 of exact exchange, by the film's calculated ε∞, and HISS is a double range-separated hybrid. An even number of electrons was relaxed without spin, and then tested for a lower magnetic state in r²SCAN, but not in the hybrids. \"HSE06, relaxed\" is no single point, but has each structure converged again in HSE06. At each charge DFT relaxed starting structures about the site. Where a first round of those gave a form of the wanted sort, with an even number of electrons, a learned potential proposed more. The lowest form of that sort was taken, which needn't be the lowest in the cell. Where hops were searched, it then settled, step by step, into any lower minimum that it reaches with its charge kept, either over less than 0.2 eV or, if that minimum is no hop away, by a way no higher than its lowest hop. The film wasn't annealed about it. Only whole, neutral N₂ was searched. The first starts lay within about 3.5 Å of the chosen O, and were followed wherever they relaxed to. No dispersion correction was added, which would lower a molecule's energy in the film. Its turning and rattling are treated as harmonic vibrations, which is crude in a wide void. A formation energy counts from the free molecule at rest. The edges are from a 2×2×2 mesh through Γ. Electrons that spread over more than a quarter of the atoms are the band's, and give no value. Atoms' charges and spins, lengths and harmonic wavenumbers are r²SCAN's, the last with all but the defect's own atoms held. A free energy adds the ideal gases, those atoms' modes and an O₂'s spin states, less the chosen O's three modes for each O of the film that those atoms include or replace, and no other change in the film's vibrations or edges. To see whether the glass itself had relaxed, each of r²SCAN's forms was undone and relaxed, which can miss a gain. A form one hop away wasn't, and may include one. It's the end of a hop that was recorded, and others may end lower. In, Ga and Zn count as bonded to O, F or N within 2.65, 2.35 and 2.5 Å, and to Cl within 0.35 more. Two anions are bonded within 2.1 Å, or 2.3 with Cl. A metal's count of O leaves out an added O₂. Its bond to O is broken or made if it passes that length by 0.15 Å on both sides. Coordinates are in Å from the middle of the defect's anions, or from the O that has most of a lone hole, as are a form's distances to the chosen site and to other forms. The film's change leaves out any atom that is added or taken out, with its bonds.", "film's_making": "The film is modelled by 8 cubic, periodic and stoichiometric cells of 168 atoms, with no surface and no hydrogen of their own. A learned potential cooled each from a melt, at 10 K/ps from 1,900 to 700 K, at no pressure. r²SCAN relaxed the cells to zero pressure, though a cube keeps a shear stress of about 1 GPa, and aged them: it put a vacancy (neutral, and +2) or a proton at each O, or a hydride beside each metal atom, relaxed, undid that and relaxed again, and kept any form that was over 0.04 eV lower with no O–O or metal–metal bond. A wider search can still find lower ones. A sputtered or ALD film isn't made so, and its structure may differ.", "known_errors": "At 30 sites of ten such defects in three compositions, r²SCAN's search was repeated with up to twice the starts and other random shakes. Of their 55 forms, 51 kept their energy within 0.05 eV. The other four differed by 0.3 to 0.5 eV (20 to 35% of r²SCAN's mean gap), two each way, so a search can miss a lower form. In cells four times as large, relaxed again in r²SCAN at the lower cutoff and with no new search, 55 formation energies moved by 0.13 eV, and 39 levels by 0.12 (root mean squares; both about 9% of that gap). Those of charged added O, of two holes and of two trapped electrons moved by up to 0.5. At the same structures, 16 r²SCAN levels differed in VASP by 0.04 eV, and 47 formation energies by 0.08 (root mean squares; 3 and 6% of that gap).", "lab_check": "No energy or level of this defect in an amorphous film was compared with a measurement, so those and their trends with composition are unchecked.", "cell": {"atoms": "In28 Ga28 Zn14 O98", "side_Å": 13.07, "film's_density_g/cm³": 5.88}, "site": "cell 4, site 149, an O that was chosen beside its cell's widest void", "cell's_gap_eV": {"r²SCAN": 1.61, "HSE06": 2.73, "DD-PBE0": 3.7, "HISS": 3.65, "HSE06, relaxed": 2.79}, "charges": [{"charge": "0", "starting_structures": "27", "it_is": "an N₂ molecule", "bonds": ["N–N at 1.095 Å"], "its_anions": [{"atom": "N", "its_metals_(and_how_many_O_each_has)": "none", "Bader_charge_e": -0.06}, {"atom": "N", "its_metals_(and_how_many_O_each_has)": "none", "Bader_charge_e": 0.0}], "from_the_chosen_site_Å": 2.86, "film's_change": {"furthest_move": "O by 0.19 Å"}, "atoms_within_3.5_Å_xyz": "N 0.54 0.06 -0.06; N -0.54 -0.06 0.06; O -0.80 -2.34 1.63; O -2.10 0.82 -2.08; O 0.53 0.31 -3.07; O -1.52 1.08 2.62; Ga 1.94 1.22 -2.28; O 1.70 -2.76 -0.42; In -0.49 3.22 -0.31; O -1.41 -2.00 -2.22; O 0.65 2.97 1.42; Ga 0.84 -3.03 1.15; O 1.09 2.72 -1.63; O 1.08 0.24 3.18; In -0.69 -0.94 3.18", "its_own_atoms'_wavenumbers_cm⁻¹": [2390, 212, 153, 140, 119, 94], "formation_energy_eV": {"r²SCAN": 0.13, "HSE06": 0.44, "DD-PBE0": 0.42, "HISS": 0.34, "HSE06, relaxed": 0.44}, "to_add_for_a_free_energy_eV": {"against": "1 bar of N₂", "100 °C": 0.55}}], "note_on_the_runs": "A run of rough relaxations has up to four, with the time of all and the steps of the longest.", "run_times": ["rough r²SCAN relaxations of a search, in our DFT code, 8 runs (168 to 170 atoms): 70 to 797 s each on 4 vCPUs (AMD EPYC).", "relaxations with a learned potential, and not DFT (170 atoms): 7 s on one shared H100.", "r²SCAN relaxation and single point, in our DFT code (170 atoms): 245 s on 8 vCPUs (AMD EPYC).", "single points in HSE06, DD-PBE0, HISS, with the search for lower states, in our DFT code (170 atoms): 43 s on one H100.", "HSE06 relaxation and single point, in our DFT code (170 atoms): 27 s on one H100.", "r²SCAN force constants by finite differences, in our DFT code, 2 runs (168 to 170 atoms): 409 to 1,602 s each on 8 vCPUs (Intel Xeon).", "the molecule N₂ in each method, with its modes, in our DFT code (2 atoms): 272 s on 8 vCPUs (Intel Xeon).", "rough r²SCAN relaxations of a search, in our DFT code (168 atoms): 49 s on 8 vCPUs (AMD EPYC).", "r²SCAN relaxation and single point, in our DFT code (168 atoms): 19 s on one H200.", "single points in HSE06, DD-PBE0, HISS, with the search for lower states, in our DFT code (168 atoms): 63 s on one H200.", "HSE06 relaxation and single point, in our DFT code (168 atoms): 26 s on one H200.", "single points in r²SCAN, HSE06, DD-PBE0, HISS, with the search for lower states, in our DFT code (168 atoms): 133 s on one H200.", "single points in HSE06, with the search for lower states, in our DFT code (168 atoms): 43 s on one H200."]}